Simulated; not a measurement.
{"formula": "MnPdAs6", "space_group": "C2/m", "property": "plasma frequency and Fermi velocity", "method": {"name": "r²SCAN", "program": "The DFT code and BoltzTraP2 26.3.1", "known_error": "In our tests on 28 metals, its plasma frequencies missed the measured ones by 13% in the median and were mostly too high, most of all in the magnets Fe and FeSn, at 1.7 and 2.6 times the measured."}, "notes": ["BoltzTraP2 interpolated the bands from 2663 irreducible k-points. The sums over the Fermi surface are at 300 K, without spin–orbit coupling. The plasma frequency is Drude's, unscreened. All electrons are taken to have one mean free path λ, which isn't calculated. Correlations that make electrons heavier are left out.", "These are the figures of the magnetic order that is given, and can change much with that order.", "The remaining notes are on the crystal's structure and ground state.", "r²SCAN can give a metal moments that are too large, or that the real one lacks, and can choose the wrong order."], "structure": {"cell": {"a": 12.153, "b": 8.597, "c": 8.597, "beta": 134.93}, "sites": [["Mn", "4e", 0.25, 0.25, 0], ["Pd", "4f", 0.25, 0.25, 0.5], ["As", "4i", 0.1459, 0, 0.2888], ["As", "4i", 0.1522, 0, 0.0057], ["As", "8j", 0.0046, 0.3554, 0.8552], ["As", "8j", 0.1447, 0.149, 0.6494]], "relaxed_in": "r²SCAN", "starting_structure": "a guess, made by putting other elements into another crystal's structure, and relaxing or resizing it with learned potentials"}, "values": {"plasma_frequency_eV": 2.87, "rms_fermi_velocity_1e5_m_per_s": 3.85, "resistivity_times_mean_free_path_1e-16_ohm_m2": 25.7, "lowest_plasma_frequency_eV": 2.75, "highest_plasma_frequency_eV": 3.02, "resistivity_times_mean_free_path_along_best_axis_1e-16_ohm_m2": 23.4, "resistivity_times_mean_free_path_along_worst_axis_1e-16_ohm_m2": 27.7}, "ground_state": {"method": "r²SCAN", "program": "dft", "energy_above_hull_meV_per_atom": 35, "magnetic_order": "antiferromagnetic"}, "notes_on_the_results": {"notes": ["The plasma frequency is 3.02 eV at 5° from a, 2.83 at 5° from the normal to the ab plane and 2.75 along b, with a root mean square of 2.87. On their own k-mesh, these sums have 0.42 states per eV and atom at the Fermi level.", "The resistivity times λ is 23.4 × 10⁻¹⁶ Ω m² along a, 26.4 normal to the ab plane and 27.7 along b, with a harmonic mean of 25.7."]}, "run_times": {"this_property": ["r²SCAN single point with band energies, 12 runs (16 atoms, 256 k-points, spin-polarised): from 96 s (bands at 532 k-points) to 2.7 min (bands at 533 k-points) on 16 vCPUs (AMD EPYC), summing to 26 min.", "BoltzTraP2, band interpolation and Boltzmann transport, 4 runs (16 atoms, 12 bands): from 4 s (132 irreducible k-points) to 39 s (2,663 irreducible k-points) on 4 vCPUs (AMD EPYC), summing to 53 s.", "Together these used 6.9 vCPU-hours."]}}